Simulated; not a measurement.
{"reaction": "HfI4 + CH3SH → Hf(CH3S)I3 + HI", "what": "Protolysis in the gas: the CH3S of CH3SH takes the place of I on Hf, and that leaves with its H.", "about": "One reaction of two uncharged molecules in the gas. The first is a precursor for atomic layer or chemical vapour deposition, a fragment of one or the product of its earlier exchanges, and the other a co-reactant, etchant, by-product or radical that it may meet. Such reactions run where doses overlap, and are only analogues of those on a surface. The reaction was listed by rule, so the same pair may react faster in another way, and its molecules may never have been made. Each is taken as a monomer, though some, such as BH3 and many of Al's, dimerise. Formulas show which atoms are joined, and no multiple bonds.", "method": {"program": "PySCF 2.15.1, in Gaussian basis sets with density fitting. Elements beyond Kr have scalar-relativistic core potentials, and lighter ones no relativity.", "search": "The learned potential OrbMol-v2 searched each molecule's shapes, conformers and spins. It sought the path from random guesses with the bonds half made, and by drawing the free molecules together, and followed each saddle down on both sides. Isomers of one complex are taken to interconvert freely.", "structures": "The lowest few forms of each molecule and the lowest path's saddles were relaxed in ωB97X-D3(BJ), in def2-TZVP with def2-SVP on C and H. So were that path's intermediates, and the reactants' complex and the deepest one where the potential binds them by over 34 kJ/mol, in one whole spin. That functional also gave the harmonic vibrations (by finite differences), the dipoles, the Mayer bond orders and the Hirshfeld charges, whose free atoms are spherical, spin-restricted Hartree–Fock ones.", "energies": "Single points on those structures in def2-TZVPD, with no counterpoise correction. ωB97M-V is the main method, and each molecule has the spin that is lowest in it. Open shells are unrestricted, and so is a singlet saddle, pair's complex or molecule with a partly filled d shell, where ωB97X-D3(BJ) finds that lower. Those states were tested for stability only in that functional, from which the others start. The d⁰ molecules of Cr, Ru and Os were tested too, unless a doubt says otherwise, but are taken as open shells only where all four functionals prefer that by 8 kJ/mol or more, since exact exchange favours it. Other singlet molecules are restricted and untested. r²SCAN has no exact exchange, and usually puts barriers too low. Spin–orbit coupling is left out, but for the levels of free O, OH and halogen atoms, which are from separate first-order PBE0 runs in our DFT code.", "CCSD(T)": "On restricted Hartree–Fock orbitals with a frozen core, in def2-TZVPP, plus MP2's change on going to def2-QZVPP. It isn't extrapolated to a complete basis. Transition metals' outer s and p shells, and the d shells of Ga to Br and In to I, are correlated in these valence bases with no counterpoise correction, which overbinds their saddles and complexes (by up to 26 kJ/mol, or 39%, in a few tests in MP2).", "thermal_terms": "Ideal gases at 1 bar, of rigid rotors with unscaled harmonic vibrations, each in one conformer. The entropy of modes under about 100 cm⁻¹ is damped by Grimme's formula. All the methods share these terms.", "rates": "Transition-state theory from the free reactants over each saddle, with Eckart's tunnelling. That is in series with their meeting, as hard spheres 5 Å across, and with the products' parting, by detailed balance with such a meeting (or for a single product, with its falling apart at kT/h). They're forward rates, in the limit of high pressure, with any complex in a steady state. An error of 10 kJ/mol changes one eightfold at 300 °C. The shared entropies' error can be tenfold too, and isn't in the spread."}, "known_errors": ["Against measurements on small molecules, ωB97M-V missed three of our five marks. Its reaction enthalpies are off by 7 kJ/mol on average (8%) in 27 cases with no transition metal, which passed, and by 20 (24%) in 14 with one, which missed. Its 16 rates of abstraction are off threefold on average, which passed. Its 12 other rates are off twentyfold, and their changes between like cases by 106%, which missed. The worst are its only two of transition metals: Ti(NMe2)4 with NH3 is ten million times too slow, for no known reason, and Fe(CO)4 with H2, which changes spin, 20,000 times too fast. Its 20 activation energies are off by 7 kJ/mol (42%), which missed. In that order CCSD(T), which lacks that Ti case, is off by 6%, 16%, elevenfold, eightfold and 21%. Four more cases have no calculated rate. Nearly all the rates are of silanes and germanes, and none is of Mo, W, Ru, Rh or Ir, nor of an exchange between centres, a silylation, an addition to an oxo or a transfer of O.", "In 47 random cases with a rate, most of them small, a separate search from other random starts gave one over ten times higher in 1 (2%), by 300,000 times, and over ten times lower in 2.", "DFT refines only the potential's lowest saddle for a stage, unless that fails. "], "molecules": {"HfI4": {"spin": "singlet", "reacting_bonds": ["Hf–I 2.64 Å, order 1.26"], "charges_e": ["Hf +0.39"], "dipole_D": 0.0, "symmetry_number": 12}, "CH3SH": {"spin": "singlet", "reacting_bonds": ["H–S 1.34 Å, order 0.98"], "dipole_D": 1.59, "symmetry_number": 1}, "Hf(CH3S)I3": {"spin": "singlet", "reacting_bonds": ["Hf–S 2.36 Å, order 1.24"], "charges_e": ["Hf +0.41"], "dipole_D": 1.86, "symmetry_number": 1}, "HI": {"spin": "singlet", "reacting_bonds": ["H–I 1.61 Å, order 0.99"], "dipole_D": 0.51, "symmetry_number": 1}}, "reaction_enthalpy_at_298_K_kJ_mol": {"ωB97M-V": 44.1, "PW6B95-D3(BJ)": 45.9, "PBE0-D3(BJ)": 46.1, "r²SCAN-D4": 45.2, "CCSD(T)": 46.4, "range": "2.3 kJ/mol, 5% of their mean size", "signs": "agree"}, "of_which_zero_point_kJ_mol": -6.0, "reaction_entropy_at_298_K_J_mol_K": -0.8, "ωB97M-V_reaction_free_energy_at_1_bar_kJ_mol": {"100 °C": 44.4, "200 °C": 44.4, "300 °C": 44.3, "400 °C": 44.0}, "paths": [{"whole_spin": "singlet", "tries": 192, "path": "The lowest found. A lower one may exist.", "stages": [{"saddle_between": "the reactants' complex and the products' complex, by descents in DFT", "imaginary_mode_cm-1": "433i", "enthalpy_over_the_free_reactants_at_298_K_kJ_mol": {"ωB97M-V": 64.1, "PW6B95-D3(BJ)": 53.5, "PBE0-D3(BJ)": 50.9, "r²SCAN-D4": 57.8, "CCSD(T)": 59.2, "range": "13.2 kJ/mol, 23% of their mean size", "signs": "agree"}, "of_which_zero_point_kJ_mol": -5.7, "entropy_at_298_K_J_mol_K": -150.7, "parting": ["Hf–I 3.09 Å, order 0.45", "H–S 2.07 Å, order 0.14"], "forming": ["Hf–S 2.45 Å, order 0.94", "H–I 1.67 Å, order 0.79"], "other_bonds_between_the_two": ["Hf–C 2.80 Å, order 0.18"], "charge_on_the_first_reactants_atoms_e": -0.03, "structure_Å": "Hf 0.00 0.00 0.00; I 1.91 -0.85 1.71; I 0.52 2.60 0.25; I -0.95 -2.93 0.30; I 0.59 -0.47 -2.54; C -2.06 0.17 1.89; H -0.97 0.08 2.14; H -2.38 1.11 2.36; H -2.54 -0.69 2.37; S -2.44 0.22 0.11; H -2.17 -1.82 0.00"}], "lowest_complexes_found": [{"what": "the reactants' complex", "enthalpy_over_the_free_reactants_at_298_K_kJ_mol": {"ωB97M-V": -57.2, "PW6B95-D3(BJ)": -59.5, "PBE0-D3(BJ)": -61.7, "r²SCAN-D4": -51.3, "range": "10.4 kJ/mol, 18% of their mean size", "signs": "agree"}, "entropy_at_298_K_J_mol_K": -147.0, "parting": ["Hf–I 2.68 Å, order 1.13", "H–S 1.34 Å, order 0.94"], "forming": ["Hf–S 2.74 Å, order 0.47", "H–I 3.41 Å, order 0.00"], "charge_on_the_first_reactants_atoms_e": -0.21}]}], "rates": {"°C": [100, 200, 300, 400], "log10_rate_constant_cm3_per_molecule_and_s": {"ωB97M-V": [-23.3, -21.3, -19.9, -18.9], "PW6B95-D3(BJ)": [-21.8, -20.1, -18.9, -18.1], "PBE0-D3(BJ)": [-21.4, -19.8, -18.7, -17.9], "r²SCAN-D4": [-22.4, -20.6, -19.3, -18.4], "CCSD(T)": [-22.6, -20.7, -19.5, -18.5], "range": [1.9, 1.5, 1.2, 1.0]}, "ωB97M-V_log10_chance_per_collision": [-13.8, -11.8, -10.5, -9.6], "ωB97M-V_limited_at_300_°C_by": "a saddle", "ωB97M-V_tunnelling_factor_at_the_highest_saddle": [1.1, 1.1, 1.1, 1.0]}, "run_times": ["search over shapes, conformers and spins, with the learned potential OrbMol-v2, 4 runs (2 to 9 atoms): 7 to 25 s each on 4 vCPUs (AMD EPYC, Intel Xeon).", "ωB97X-D3(BJ) relaxations and vibrations, and single points in four functionals, in PySCF, 2 runs (5 to 9 atoms): 308 to 871 s each on 8 vCPUs (AMD EPYC).", "ωB97X-D3(BJ) relaxations and vibrations, and single points in four functionals, in PySCF, 2 runs (2 to 6 atoms): 11 to 39 s each on 4 vCPUs (AMD EPYC).", "search for a reaction's path, with the learned potential OrbMol-v2, 2 runs (11 atoms): 195 to 411 s each on 16 vCPUs (AMD EPYC).", "ωB97X-D3(BJ) saddle search and vibrations, and single points in four functionals, in PySCF (11 atoms): 2,715 s on 16 vCPUs (AMD EPYC).", "ωB97X-D3(BJ) relaxation of a complex, its vibrations, and single points in four functionals, in PySCF (11 atoms): 1,792 s on 16 vCPUs (AMD EPYC).", "CCSD(T) in a triple-zeta basis, and MP2 in that and a quadruple-zeta one, in PySCF (11 atoms): 10,486 s on 32 vCPUs (AMD EPYC).", "CCSD(T) in a triple-zeta basis, and MP2 in that and a quadruple-zeta one, in PySCF, 2 runs (5 to 9 atoms): 1,367 to 4,156 s each on 16 vCPUs (AMD EPYC).", "CCSD(T) in a triple-zeta basis, and MP2 in that and a quadruple-zeta one, in PySCF, 2 runs (2 to 6 atoms): 5 to 28 s each on 4 vCPUs (AMD EPYC)."]}